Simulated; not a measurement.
{"formula": "Nb2NiTe5", "space_group": "Cmcm", "property": "Bader charges", "method": {"name": "r²SCAN+rVV10, with Bader's analysis of the density", "program": "our DFT code", "known_error": "In our tests on over 100 crystals, our DFT code's and VASP's mean charges of an element differed by 0.01 e in the median, and by about 0.3 e at most, in perchlorates, where our DFT code's match a calculation with all the electrons."}, "notes": ["Sites are numbered by element in the order of the structure's list, and are given only where an element's atoms differ by 0.05 e or more.", "A Bader charge is not an oxidation state: in a salt it's usually smaller, and in an alloy it also counts how the atoms share the space.", "Our own script averages the atoms' charges, and gives any maximum of the density on a bond between two like atoms of a non-metal or metalloid to those atoms.", "Electrons between the atoms, as in an electride, count as an atom's unless the density has a maximum there.", "The values leave out spin–orbit coupling."], "structure": {"cell": {"a": 3.628, "b": 14.136, "c": 16.729}, "sites": [["Ni", "4c", 0, 0.211, 0.25], ["Nb", "8f", 0, 0.2726, 0.6128], ["Te", "4c", 0, 0.8339, 0.25], ["Te", "8f", 0, 0.0853, 0.1456], ["Te", "8f", 0, 0.3584, 0.0446]], "relaxed_in": "r²SCAN+rVV10", "starting_structure": "a guess, made by putting other elements into another crystal's structure, and relaxing or resizing it with learned potentials"}, "values": {"mean_charges_e": {"Ni": -0.16, "Nb": 1.29, "Te": -0.48}, "charges_of_unlike_sites_e": {"Te1": -0.4, "Te2": -0.39, "Te3": -0.61}, "mean_basin_volumes_Å3": {"Ni": 13.7, "Nb": 15.0, "Te": 34.2}}, "ground_state": {"method": "r²SCAN+rVV10", "program": "our DFT code", "energy_above_hull_meV_per_atom": 8, "magnetic_order": "none"}, "run_times": {"this_property": ["Our DFT code, r²SCAN+rVV10 single point with Bader charges (16 atoms, 324 k-points): 31 s on 16 vCPUs (AMD EPYC)."]}}